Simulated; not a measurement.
{"series": "Adsorption of CF2 on H-ended (100) faces, beyond DFT", "what_changes": "the semiconductor", "about": "These values are gathered from the members' own records, and the series may have further members that aren't given here. A pair of members is compared in the methods that have both. The methods disagree on it if two put it in opposite orders, each by more than any stated margin, and it's otherwise too close to tell if one is within that margin. Signs are counted likewise. A percentage is null where the mean size is within the margin. Agreement between methods doesn't show that they're right.", "quantities": [{"quantity": "adsorption energy, in eV", "methods_and_checks": ["Plane-wave PAW DFT, with one adsorbate in a periodic slab's cell. A learned potential proposed the poses, r²SCAN+rVV10 relaxed the best, and the other functionals took its lowest structure, which they relaxed again on metals and left as it was elsewhere, so another form may be lower in them. Each value is for the lowest structure found in which the adsorbate stays whole, counted from the clean slab and the free adsorbate, and is negative for binding. A member that reacted in every start, or in effect in its lowest structure, is missing. Reactions weren't searched for and no barrier was calculated, so a member with no remark on a lower product may be only metastable too. Members can also differ in their cell, as each one's coverage shows, and unlike surfaces in their slab's thickness and in how fully they're ended. The methods beyond DFT are single points on r²SCAN+rVV10's structures. The RPA takes the whole slab and PBEsol's orbitals, and rSE adds renormalised single excitations. A CCSD(T)-corrected value is RPA+rSE's on the slab, or failing that r²SCAN+rVV10's, plus CCSD(T)'s difference from it on a capped cluster."], "members": [{"member": "Si(100)-(2×1), with one H on each dimer atom", "note": "0.8 per nm²; no bond to the surface; the search also met a lower product of a reaction, at -2.75 eV in r²SCAN+rVV10; in r²SCAN+rVV10 its class is unchecked against measurements; in CCSD(T) its class is unchecked against measurements", "CCSD(T)-corrected": -0.15, "RPA+rSE": -0.18, "RPA": -0.07, "r²SCAN+rVV10": -0.2, "rev-vdW-DF2": -0.16, "RPBE-D3": -0.09, "HSE06-D3": -0.18, "ωB97M-V": -0.22}, {"member": "Si₀.₅Ge₀.₅(100)-(2×1), with one H on each dimer atom", "note": "0.8 per nm²; no bond to the surface; the search also met a lower product of a reaction, at -2.35 eV in r²SCAN+rVV10; in r²SCAN+rVV10 its class is unchecked against measurements; in RPA+rSE its class is unchecked against measurements; a value beyond DFT has a doubt", "RPA+rSE": -0.18, "RPA": -0.03, "r²SCAN+rVV10": -0.22, "rev-vdW-DF2": -0.17, "RPBE-D3": -0.11, "HSE06-D3": -0.18, "ωB97M-V": -0.21}], "agreement": {"margin": 0.05, "all methods": {"on_each_member's_sign": {"agree": 1, "disagree": 0, "too_close_to_tell": 1}, "on_each_pair's_order": {"agree": 0, "disagree": 0, "too_close_to_tell": 1}}, "RPA against RPA+rSE": {"on_each_member's_sign": {"agree": 1, "disagree": 0, "too_close_to_tell": 1}, "on_each_pair's_order": {"agree": 0, "disagree": 0, "too_close_to_tell": 1}, "mean_difference": 0.13, "mean_absolute_difference_as_percent_of_the_mean_size": 72.2, "mean_absolute_difference_in_changes_between_members_as_percent_of_their_mean_size": null}, "r²SCAN+rVV10 against RPA+rSE": {"on_each_member's_sign": {"agree": 2, "disagree": 0}, "on_each_pair's_order": {"agree": 0, "disagree": 0, "too_close_to_tell": 1}, "mean_difference": -0.03, "mean_absolute_difference_as_percent_of_the_mean_size": 16.7, "mean_absolute_difference_in_changes_between_members_as_percent_of_their_mean_size": null}, "rev-vdW-DF2 against RPA+rSE": {"on_each_member's_sign": {"agree": 2, "disagree": 0}, "on_each_pair's_order": {"agree": 0, "disagree": 0, "too_close_to_tell": 1}, "mean_difference": 0.015, "mean_absolute_difference_as_percent_of_the_mean_size": 8.3, "mean_absolute_difference_in_changes_between_members_as_percent_of_their_mean_size": null}, "RPBE-D3 against RPA+rSE": {"on_each_member's_sign": {"agree": 2, "disagree": 0}, "on_each_pair's_order": {"agree": 0, "disagree": 0, "too_close_to_tell": 1}, "mean_difference": 0.08, "mean_absolute_difference_as_percent_of_the_mean_size": 44.4, "mean_absolute_difference_in_changes_between_members_as_percent_of_their_mean_size": null}, "HSE06-D3 against RPA+rSE": {"on_each_member's_sign": {"agree": 2, "disagree": 0}, "on_each_pair's_order": {"agree": 0, "disagree": 0, "too_close_to_tell": 1}, "mean_difference": 0.0, "mean_absolute_difference_as_percent_of_the_mean_size": 0.0, "mean_absolute_difference_in_changes_between_members_as_percent_of_their_mean_size": null}, "ωB97M-V against RPA+rSE": {"on_each_member's_sign": {"agree": 2, "disagree": 0}, "on_each_pair's_order": {"agree": 0, "disagree": 0, "too_close_to_tell": 1}, "mean_difference": -0.035, "mean_absolute_difference_as_percent_of_the_mean_size": 19.4, "mean_absolute_difference_in_changes_between_members_as_percent_of_their_mean_size": null}}}]}